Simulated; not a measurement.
{"material": "Pbcn Rh₂S₃(100) on P4/nmm ThOTe(001)", "family": "junctions of semiconductors and insulators", "design": {"substrate": "ThOTe", "film": "Rh2S3", "fit": 1}, "method": "One abrupt interface between two stoichiometric slabs in vacuum, at 0 K, with the film strained to the substrate. Indices are on the axes of each space group's standard setting. Each crystal was relaxed beforehand in r²SCAN+rVV10 in VASP. The learned potential PET-MAD ranked its faces and endings, and with D3 chose the arrangement, and but for magnetic metals and some other magnets set the film's thinning and inner displacements and each slab's far face, which DFT holds as they are. r²SCAN+rVV10 in our DFT code (PAW, 480 eV, dipole correction) relaxed up to 6 Å on each side of the interface, and the same atoms of each slab alone, for up to three pairs of endings. The values are those of the pair with the highest work of separation less the cost of its two cuts, which is the potential's less what the bare slabs gain in DFT. Band edges are those of the unstrained bulk crystals in HSE06, plus any spin–orbit shift from r²SCAN in VASP, lined up by the atoms' potentials in each slab's middle, and followed to the interface along any field there.", "check_against_measurements": {"summary": "The valence offsets were compared with published measurements on 103 pairs, whatever face was measured, and the conduction offsets on 40, many of them derived from measured gaps. They were 0.91 and 0.93 eV off (root mean square). Half of the valence offsets were within 0.38 eV, but 19 missed by over 1 eV, and the worst by 3.9 eV. Sorted afterwards, those with a face that is said to be made neutral by a partly filled plane, or with a warning of a field, did no better than predicting no change, and those with a gap of over 6 eV were about 1.2 eV off. The work and the dipole are unchecked. About a fifth of the library was added after this comparison: most of its magnets, ordered alloys and semimetals, every crystal of over 24 atoms, and those with Pr, Nd or a noble gas.", "properties": {"valence offset": {"bar": "missed, with a mean error in a change of 0.92 eV, against a bar of 0.35 and 1.76 for predicting no change", "least_change_taken_as_resolved": "0.95 eV"}, "conduction offset": {"bar": "missed, with a mean error in a change of 0.70 eV, against a bar of 0.35 and 1.42 for predicting no change", "least_change_taken_as_resolved": "0.95 eV"}}}, "warnings": ["Nothing tests how far the two crystals would react in time, or whether this interface could be grown. Other faces, endings or oxygen contents can give very different values."], "caution": "Some of these results are doubtful; see the notes after them.", "substrate": {"formula": "ThOTe", "space_group": "P4/nmm", "lattice_lengths_A": [4.131, 4.131, 7.666], "face": "(001)", "cells_in_the_ending": 1, "outer_planes_before_relaxing": "Te, Th at 1.5 Å, O₂ at 2.8 Å", "on_the_relaxed_bare_face": "each element's outermost atom lies at a depth of 0.0 Å for Te, 1.6 Å for Th and 2.9 Å for O", "hse06_gap_eV": 0.54, "r2scan_rvv10_gap_without_spin_orbit_coupling_eV": 0.61, "spin_orbit_coupling_included": true, "bare_ionisation_energy_eV": 5.44, "bare_electron_affinity_eV": 4.9}, "film": {"formula": "Rh2S3", "space_group": "Pbcn", "lattice_lengths_A": [8.486, 5.989, 6.145], "face": "(100)", "cells_in_the_ending": 1, "outer_planes_before_relaxing": "S₂, Rh₂ at 0.4 Å, S₂ at 1.3 Å, Rh₂ at 2.2 Å", "on_the_relaxed_bare_face": "each element's outermost atom lies at a depth of 0.0 Å for S and 0.6 Å for Rh", "note": "The lattice lengths are the unstrained crystal's, and the bare levels the strained film's.", "hse06_gap_eV": 1.14, "r2scan_rvv10_gap_without_spin_orbit_coupling_eV": 0.46, "spin_orbit_coupling_included": true, "bare_ionisation_energy_eV": 5.8, "bare_electron_affinity_eV": 4.65}, "fit": "1 cell of Rh₂S₃(100) on 2 of ThOTe(001), with [001] along [110], in 34.1 Å² and 96 atoms; the film is strained by −2.5% and −4.9% in the plane and +2.7% along its normal", "values": {"valence_offset_eV": 0.22, "conduction_offset_eV": 0.82, "work_of_separation_J_per_m2": 0.91, "shortest_distance_across_A": 2.65, "interface_dipole_eV": 0.57, "alignment": "staggered (type II), with the lower conduction edge in ThOTe and the higher valence edge in Rh₂S₃"}, "standard_errors": {"valence_offset_eV": 0.2, "conduction_offset_eV": 0.2, "interface_dipole_eV": 0.2}, "definitions": {"valence_offset_eV": "The film's valence edge less the substrate's.", "conduction_offset_eV": "The film's conduction edge less the substrate's.", "work_of_separation_J_per_m2": "The energy to part the interface into two relaxed slabs, with the film still strained.", "shortest_distance_across_A": "The shortest distance between an atom of the substrate and one of the film.", "interface_dipole_eV": "How far joining raises the film's levels against the substrate's, from where a common vacuum level puts them.", "standard_errors": "Rough allowances for tied endings, a field in a slab, charge in r²SCAN's bands or a semimetal's gap on the k-mesh. They aren't statistical, and leave out the method's own error."}, "search": ["the learned potential PET-MAD, with D3's dispersion, relaxed 32 placings, and has a work of separation of 0.89 J/m² for this one", "ThOTe ends, before relaxing and in one cell of its face, in Te, Th at 1.5 Å, O₂ at 2.8 Å", "Rh₂S₃ ends, before relaxing and in one cell of its face, in S₂, Rh₂ at 0.4 Å, S₂ at 1.3 Å, Rh₂ at 2.2 Å"], "other_endings": [], "bonding": "shortest distance across 2.65 Å (Rh–Te, the film's atom first); contacts within 1.17 times their covalent radii and 0.7 Å of both atoms' shortest: Rh–Te 5.9 per nm² at 2.65 Å", "structure": {"cell_A": [[4.131, 4.131, 0.0], [-4.131, 4.131, 0.0], [0.0, 0.0, 60.48]], "symbols": "Te Th O O Th Te Te Th O O Th Te Te Th O O Th Te Te Th O O Th Te Te Th O O Th Te Te Th O O Th Te S S Rh Rh S S Rh Rh S S S S Rh Rh S S Rh Rh S S S S Rh Rh S S Rh Rh S S S S Rh Rh S S Rh Rh S S S S Rh Rh S S Rh Rh S S S S Rh Rh S S Rh Rh S S", "substrate_atoms": 36, "positions_from_the_learned_potential_A": [[-2.07, 4.13, 6.53], [-0.0, 2.06, 8.08], [-0.0, 8.26, 9.32], [2.06, 2.07, 9.32], [-2.07, 4.13, 10.59], [0.0, 2.07, 12.06], [-2.07, 4.13, 14.18], [0.0, 2.07, 15.67], [0.0, 0.0, 16.95], [2.07, 2.07, 16.95], [-2.07, 4.13, 18.23], [0.0, 2.07, 19.72], [-2.07, 4.13, 21.85], [-0.01, 2.07, 23.29], [0.0, 8.26, 24.6], [2.06, 2.06, 24.6], [-2.08, 4.15, 25.82], [-0.07, 2.15, 27.3], [2.06, 4.13, 6.53], [-0.0, 6.2, 8.08], [-0.0, 4.13, 9.32], [2.06, 6.2, 9.32], [2.06, 4.13, 10.59], [0.0, 6.2, 12.06], [2.07, 4.13, 14.18], [0.0, 6.2, 15.67], [0.0, 4.13, 16.95], [2.07, 6.2, 16.95], [2.07, 4.13, 18.23], [0.0, 6.2, 19.72], [2.07, 4.13, 21.85], [0.0, 6.19, 23.3], [0.0, 4.12, 24.59], [2.06, 6.19, 24.59], [2.08, 4.12, 25.82], [0.09, 6.12, 27.3], [-0.39, 2.79, 53.95], [0.73, 5.81, 53.95], [1.58, 3.78, 53.35], [-2.41, 3.65, 53.35], [-2.01, 5.74, 52.61], [3.68, 4.19, 52.61], [0.01, 6.19, 51.63], [-0.01, 2.08, 51.63], [-2.05, 2.99, 51.18], [0.92, 4.15, 51.18], [-1.1, 6.21, 49.57], [0.01, 0.96, 49.57], [-2.08, 4.14, 49.17], [2.08, 4.12, 49.17], [1.7, 6.24, 48.23], [0.05, 3.77, 48.23], [-0.3, 1.75, 47.29], [-0.31, 5.89, 47.28], [2.86, 3.81, 46.89], [-2.39, 4.92, 46.89], [-0.32, 2.86, 45.21], [0.8, 5.88, 45.21], [1.76, 3.83, 44.81], [-2.36, 3.81, 44.81], [-2.01, 5.84, 43.87], [3.77, 4.18, 43.87], [0.0, 6.19, 42.93], [-0.01, 2.07, 42.93], [-2.05, 3.03, 42.53], [0.96, 4.14, 42.53], [-1.11, 6.21, 40.85], [0.01, 0.96, 40.85], [-2.08, 4.14, 40.45], [2.07, 4.12, 40.45], [1.7, 6.24, 39.51], [0.05, 3.77, 39.51], [-0.3, 1.75, 38.57], [-0.31, 5.89, 38.57], [2.86, 3.81, 38.17], [-2.39, 4.92, 38.17], [-0.32, 2.86, 36.49], [0.8, 5.88, 36.49], [1.76, 3.83, 36.09], [-2.36, 3.81, 36.09], [-2.01, 5.84, 35.15], [3.77, 4.18, 35.15], [0.01, 6.18, 34.21], [-0.01, 2.07, 34.21], [-2.05, 3.03, 33.82], [0.96, 4.14, 33.82], [-1.11, 6.21, 32.16], [0.02, 0.96, 32.16], [-2.07, 4.13, 31.76], [2.07, 4.13, 31.76], [1.68, 6.25, 30.77], [0.05, 3.74, 30.77], [-0.3, 1.68, 29.91], [-0.39, 5.9, 29.91], [2.76, 3.8, 29.48], [-2.39, 4.83, 29.48]], "relaxed_positions_A": [[-2.07, 4.13, 6.53], [-0.0, 2.06, 8.08], [0.0, 8.26, 9.32], [2.06, 2.07, 9.32], [-2.07, 4.13, 10.59], [0.0, 2.07, 12.06], [-2.07, 4.13, 14.18], [0.0, 2.07, 15.67], [0.0, 0.0, 16.95], [2.07, 2.07, 16.95], [-2.07, 4.13, 18.23], [0.0, 2.07, 19.72], [-2.07, 4.13, 21.85], [-0.01, 2.08, 23.31], [-0.0, 8.26, 24.63], [2.06, 2.06, 24.63], [-2.07, 4.15, 25.87], [-0.07, 2.16, 27.35], [2.06, 4.13, 6.53], [-0.0, 6.2, 8.08], [0.0, 4.13, 9.32], [2.06, 6.2, 9.32], [2.06, 4.13, 10.59], [0.0, 6.2, 12.06], [2.07, 4.13, 14.18], [0.0, 6.2, 15.67], [0.0, 4.13, 16.95], [2.07, 6.2, 16.95], [2.07, 4.13, 18.23], [0.0, 6.2, 19.72], [2.07, 4.13, 21.85], [0.01, 6.19, 23.31], [-0.0, 4.13, 24.59], [2.06, 6.19, 24.59], [2.09, 4.12, 25.87], [0.1, 6.13, 27.35], [-0.39, 2.79, 53.98], [0.72, 5.81, 53.97], [1.58, 3.78, 53.37], [-2.41, 3.65, 53.37], [-2.01, 5.74, 52.64], [3.67, 4.19, 52.64], [0.01, 6.19, 51.65], [-0.01, 2.08, 51.65], [-2.05, 2.99, 51.2], [0.92, 4.15, 51.2], [-1.1, 6.21, 49.6], [0.01, 0.96, 49.6], [-2.08, 4.14, 49.19], [2.08, 4.12, 49.19], [1.7, 6.24, 48.25], [0.05, 3.77, 48.25], [-0.3, 1.75, 47.31], [-0.32, 5.89, 47.31], [2.86, 3.81, 46.91], [-2.39, 4.92, 46.91], [-0.32, 2.86, 45.23], [0.8, 5.88, 45.23], [1.75, 3.83, 44.83], [-2.36, 3.81, 44.83], [-2.02, 5.84, 43.89], [3.77, 4.18, 43.89], [-0.0, 6.19, 42.95], [-0.01, 2.07, 42.95], [-2.06, 3.03, 42.55], [0.96, 4.14, 42.55], [-1.11, 6.21, 40.87], [0.01, 0.96, 40.87], [-2.08, 4.14, 40.47], [2.07, 4.12, 40.47], [1.7, 6.24, 39.53], [0.05, 3.77, 39.53], [-0.3, 1.75, 38.59], [-0.32, 5.89, 38.59], [2.86, 3.81, 38.19], [-2.39, 4.92, 38.19], [-0.32, 2.86, 36.51], [0.8, 5.88, 36.51], [1.75, 3.83, 36.12], [-2.36, 3.81, 36.11], [-2.02, 5.84, 35.17], [3.77, 4.18, 35.17], [0.0, 6.19, 34.24], [-0.01, 2.07, 34.24], [-2.05, 3.01, 33.83], [0.95, 4.14, 33.84], [-1.12, 6.21, 32.18], [0.01, 0.94, 32.18], [-2.06, 4.12, 31.78], [2.06, 4.13, 31.78], [1.69, 6.25, 30.8], [0.06, 3.75, 30.8], [-0.28, 1.69, 29.95], [-0.38, 5.91, 29.95], [2.79, 3.82, 29.49], [-2.38, 4.85, 29.49]], "largest_force_eV_per_A": 0.041}, "notes_on_the_results": {"warnings": ["In r²SCAN's narrower gaps the two crystals' bands overlap, so charge that passes between them may make the offsets too small."]}, "run_times": ["structure search with the learned potential PET-MAD and D3 (96 atoms): 199 s on 16 vCPUs (AMD EPYC).", "r²SCAN+rVV10 potentials and edges of a bulk crystal in our DFT code, 2 runs (6 to 20 atoms): 5 to 7 s each on 16 vCPUs (AMD EPYC).", "HSE06 band edges of a bulk crystal in our DFT code (6 atoms): 14 s on 16 vCPUs (AMD EPYC).", "HSE06 band edges of a bulk crystal in our DFT code (20 atoms): 10 s on 60 vCPUs (AMD EPYC).", "r²SCAN+rVV10 relaxation of a slab in our DFT code, 3 runs (36 to 96 atoms): 71 to 572 s each on 16 vCPUs (AMD EPYC, Intel Xeon).", "r²SCAN+rVV10 single point of a slab in our DFT code, 3 runs (36 to 96 atoms): 17 to 218 s each on 16 vCPUs (AMD EPYC, Intel Xeon)."]}